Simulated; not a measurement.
{"series": "Core-level shifts of the host's atoms around a guest on a site of Zn next to a vacancy of Zn in wurtzite ZnO", "what_changes": "the guest and the charge, and with them at times the shape or the kind of site", "about": "These values are gathered from the members' own records, and the series may have further members that aren't given here. A pair of members is compared in the methods that have both. The methods disagree on it if two put it in opposite orders, each by more than any stated margin, and it's otherwise too close to tell if one is within that margin. Signs are counted likewise. A percentage is null where the mean size is within the margin. Agreement between methods doesn't show that they're right.", "quantities": [{"quantity": "the O 1s shift of any O that is bonded to H, or else of the defect's own O, or else of the one whose bonds it changes most, or if our count of bonds finds none, of the one within 5.5 Å that has the largest initial-state shift, against its own site in the perfect crystal (or, if it's on none, the mean of the sites), in eV", "methods_and_checks": ["Each is a ΔSCF shift in VASP, with a whole core hole, on r²SCAN's structure in a cell of 140 sites, and is positive for a higher binding energy. A small v is a vacancy. This method missed its lab check: r²SCAN's shifts of hosts' atoms were a mean 56% off those measured for the same bonds at surfaces, at interfaces and in films, mostly too large at charged defects and too small at neutral ones, and its shifts of guests were 89% off. That of Si–H in silicon had the wrong sign, and no metal's line was checked."], "members": [{"member": "Al_Zn–v_Zn(-1)", "note": "The O is on or near a site of its own, 1.7 Å from the nearest part of the defect, and has 1 Al at 1.73 Å and 2 Zn at 1.93 to 1.94 Å.", "r²SCAN": -0.61, "HSE06": -0.61, "PBEsol": -0.64}, {"member": "Ga_Zn–v_Zn(-1)", "note": "The O is on or near a site of its own, 1.8 Å from the nearest part of the defect, and has 1 Ga at 1.81 Å and 2 Zn at 1.92 to 1.93 Å.", "r²SCAN": -0.59, "HSE06": -0.58, "PBEsol": -0.59}, {"member": "In_Zn–v_Zn(-1)", "note": "The O is on or near a site of its own, 2.0 Å from the nearest part of the defect, and has 2 Zn at 1.91 Å and 1 In at 1.99 Å.", "r²SCAN": -0.93, "HSE06": -0.92, "PBEsol": -0.92}, {"member": "Mg_Zn–v_Zn(-2)", "note": "The O is on or near a site of its own, 1.9 Å from the nearest part of the defect, and has 1 Mg at 1.88 Å and 2 Zn at 1.88 Å.", "r²SCAN": -1.97, "HSE06": -2.03, "PBEsol": -1.92}, {"member": "Si_Zn–v_Zn(0)", "note": "The O is on or near a site of its own, 1.7 Å from the nearest part of the defect, and has 1 Si at 1.67 Å and 3 Zn at 2.10 to 2.19 Å. Another O shifts the other way, by -1.26 eV in r²SCAN.", "r²SCAN": 1.35, "HSE06": 1.44, "PBEsol": 1.21}, {"member": "Sn_Zn–v_Zn(0)", "note": "The O is on or near a site of its own, 1.9 Å from the nearest part of the defect, and has 1 Sn at 1.93 Å and 2 Zn at 1.95 Å. Another O shifts the other way, by -1.22 eV in r²SCAN.", "r²SCAN": 0.12, "HSE06": 0.2, "PBEsol": 0.06}], "agreement": {"margin": 0.1, "all methods": {"on_each_member's_sign": {"agree": 5, "disagree": 0, "too_close_to_tell": 1}, "on_each_pair's_order": {"agree": 14, "disagree": 0, "too_close_to_tell": 1}}, "HSE06 against r²SCAN": {"on_each_member's_sign": {"agree": 6, "disagree": 0}, "on_each_pair's_order": {"agree": 14, "disagree": 0, "too_close_to_tell": 1}, "mean_difference": 0.0217, "mean_absolute_difference_as_percent_of_the_mean_size": 4.5, "mean_absolute_difference_in_changes_between_members_as_percent_of_their_mean_size": 5.0}, "PBEsol against r²SCAN": {"on_each_member's_sign": {"agree": 5, "disagree": 0, "too_close_to_tell": 1}, "on_each_pair's_order": {"agree": 14, "disagree": 0, "too_close_to_tell": 1}, "mean_difference": -0.0283, "mean_absolute_difference_as_percent_of_the_mean_size": 5.2, "mean_absolute_difference_in_changes_between_members_as_percent_of_their_mean_size": 6.0}}}]}